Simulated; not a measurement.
{"formula": "Fr2RbYBr6", "space_group": "Fm-3m", "property": "effective masses", "method": {"name": "r²SCAN+rVV10 without spin–orbit coupling or phonons, as the bare bands' conductivity masses, averaged over each edge's carriers at 300 K", "program": "The DFT code and BoltzTraP2 26.3.1", "known_error": "In our tests against HSE06 with spin–orbit coupling, r²SCAN's mean masses were 8% off for the electrons of 12 semiconductors and 13% off for the holes of nine, which were mostly too light."}, "notes": ["The distance to the next band is the least at one k-point, among the states within 0.1 eV of the edge.", "Spin–orbit coupling on its heavy atoms can change the masses markedly.", "Spin–orbit coupling splits a degenerate valence top, and in our tests on nine cubic crystals made the holes' density-of-states mass 1.8 times lighter.", "The remaining notes are on the crystal's structure and ground state.", "Nearly all the compounds of Fr from which the hull is built are copies of like elements' compounds, so a missing competing phase is likelier than usual.", "The gap of a halide in r²SCAN+rVV10 is typically 25 to 35% too narrow, by our tests."], "structure": {"cell": {"a": 11.885}, "sites": [["Fr", "8c", 0.25, 0.25, 0.25], ["Rb", "4a", 0, 0, 0], ["Y", "4b", 0.5, 0.5, 0.5], ["Br", "24e", 0.2673, 0, 0]], "relaxed_in": "r²SCAN+rVV10", "starting_structure": "a guess, made by putting other elements into another crystal's structure, with its cell estimated from like compounds, by learned potentials and a fit to DFT's volumes"}, "values": {"electron_mass_mₑ": 0.38, "electron_density_of_states_mass_mₑ": 0.36, "effective_density_of_conduction_states_at_300_K_per_cm3": 5.5e+18, "conduction_bottom_at": "Γ", "distance_to_the_next_conduction_band_eV": 0.13, "hole_mass_mₑ": 2.7, "hole_density_of_states_mass_mₑ": 9.4, "effective_density_of_valence_states_at_300_K_per_cm3": 7.2e+20, "valence_top_at": "Γ", "distance_to_the_next_valence_band_eV": 0.0}, "ground_state": {"method": "r²SCAN+rVV10", "program": "dft", "energy_above_hull_meV_per_atom": 31, "magnetic_order": "none"}, "notes_on_the_results": {"notes": ["Three bands meet at the valence top, to within 5 meV."]}, "run_times": {"this_property": ["r²SCAN+rVV10 single point with band energies (10 atoms, 3×3×3 k-mesh, bands at 10 k-points): 19 s on 4 vCPUs (Intel Xeon).", "r²SCAN+rVV10 single point with band energies, 5 runs (10 atoms, 3×3×3 k-mesh): from 7 s (bands at 49 k-points) to 55 s (bands at 320 k-points) on 16 vCPUs, summing to 2.2 min.", "BoltzTraP2, band interpolation and Boltzmann transport (10 atoms, 11 bands, 216 irreducible k-points): 6 s on 4 vCPUs (AMD EPYC).", "Together these used 37 vCPU-minutes."]}}